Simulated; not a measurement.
{"formula": "MgSnTeO6", "space_group": "P321", "property": "phonon spectrum", "method": {"name": "harmonic phonons by finite displacements in r²SCAN", "program": "The DFT code for the forces and phonopy 4.13 for the interpolation, with our own scripts for the force constants and sums", "known_error": "In our tests of r²SCAN on insulators without moments, the highest optical frequency at Γ, without any longitudinal shift, was typically 1.3% from the measured one (91 crystals) and the entropy at 298 K 1.2% (62), with nine in ten within about 6 and 4%, but one soft polar mode was 30% too low."}, "notes": ["The force constants are from frozen waves at 4 distinct wavevectors, on a superlattice that is at least 9 Å across.", "The LO–TO splitting is from Born charges and ε∞ found by perturbation theory with r²SCAN.", "On a superlattice under 10 Å across the displacements may be off by 5% or more, since it has few of the long waves on which they rest.", "The sums over the modes are given whether or not the crystal survives to each temperature, and leave out anharmonicity and thermal expansion.", "An instability between the calculated wavevectors could be missed, as could a weak one to a uniform strain.", "The Debye temperature is that of a Debye spectrum with the same mean frequency, and can lie far from the usual one, which rests on the sound waves.", "The dispersion's lines are in the reciprocal axes of the conventional cell, and run from Γ up to the wave that doubles the primitive cell. A point with * is interpolated, which is least sure for the lowest branches, and can make a real mode imaginary. At ζ = 0 the longitudinal modes have their shift for that direction. On a superlattice under 10 Å across, a low mode with * can be off by half or more, as one was in our test of HfVGe.", "The values leave out spin–orbit coupling.", "The remaining notes are on the crystal's structure and ground state.", "The gap in r²SCAN is typically 20 to 30% too narrow, by our tests."], "structure": {"cell": {"a": 8.748, "c": 4.696}, "sites": [["Mg", "3e", 0.3669, 0, 0], ["Sn", "3f", 0.6979, 0, 0.5], ["Te", "1a", 0, 0, 0], ["Te", "2d", "1/3", "2/3", 0.4879], ["O", "6g", 0.0937, 0.2105, 0.2246], ["O", "6g", 0.1227, 0.5845, 0.2639], ["O", "6g", 0.2211, 0.454, 0.7173]], "relaxed_in": "r²SCAN", "starting_structure": "a guess, made by putting other elements into another crystal's structure, and relaxing or resizing it with learned potentials"}, "values": {"has_imaginary_modes": false, "highest_frequency_cm-1": 794, "optical_frequencies_at_gamma_cm-1": [114, 114, 117, 126, 149, 149, 163, 166, 168, 168, 172, 198, 198, 239, 239, 240, 246, 246, 259, 259, 270, 277, 279, 279, 285, 285, 311, 311, 313, 318, 318, 319, 330, 330, 341, 345, 345, 358, 361, 380, 380, 406, 414, 460, 460, 480, 480, 497, 503, 503, 512, 514, 535, 535, 542, 542, 592, 592, 607, 613, 618, 618, 622, 629, 640, 640, 675, 675, 678, 697, 697, 706, 706, 708, 720, 758, 758, 792], "frequencies_at_zone_boundary_cm-1": {"M": [71, 77, 79, 87, 106, 115, 131, 144, 146, 149, 168, 175, 185, 187, 207, 220, 227, 236, 238, 239, 245, 251, 256, 258, 259, 270, 271, 280, 289, 308, 315, 318, 322, 325, 328, 330, 340, 340, 347, 358, 362, 372, 382, 385, 400, 417, 458, 469, 496, 497, 502, 504, 508, 509, 520, 537, 540, 547, 566, 589, 604, 605, 610, 624, 627, 631, 637, 639, 657, 677, 684, 684, 687, 704, 706, 711, 716, 731, 764, 781, 792], "A": [96, 96, 120, 122, 122, 129, 129, 133, 139, 168, 168, 168, 192, 210, 210, 216, 221, 221, 230, 232, 232, 239, 239, 247, 247, 276, 283, 283, 301, 301, 301, 308, 320, 320, 324, 329, 344, 344, 353, 358, 366, 366, 396, 396, 396, 446, 446, 470, 484, 484, 487, 493, 493, 523, 523, 541, 541, 544, 557, 580, 580, 586, 591, 618, 618, 618, 635, 635, 674, 674, 680, 686, 686, 703, 704, 704, 723, 751, 756, 756, 794], "L": [98, 100, 103, 114, 117, 126, 132, 143, 156, 165, 166, 179, 185, 189, 209, 222, 226, 231, 232, 234, 236, 240, 245, 254, 268, 268, 274, 276, 292, 303, 306, 307, 314, 316, 322, 329, 334, 349, 351, 353, 366, 382, 382, 391, 410, 455, 456, 462, 478, 482, 487, 494, 496, 525, 529, 535, 539, 541, 575, 580, 584, 586, 588, 612, 614, 616, 640, 648, 657, 673, 684, 686, 692, 696, 705, 717, 719, 742, 757, 760, 792]}, "dispersion_cm-1": {"(ζ, 0, 0)": {"ζ = 0": [0, 0, 0, 114, 114, 117, 126, 149, 151, 163, 166, 168, 168, 172, 198, 198, 239, 240, 243, 246, 246, 259, 263, 270, 277, 279, 280, 285, 289, 311, 313, 318, 318, 319, 320, 330, 340, 341, 345, 357, 358, 361, 380, 390, 406, 414, 460, 464, 480, 497, 503, 503, 511, 512, 514, 535, 538, 542, 566, 592, 607, 613, 614, 618, 622, 629, 639, 640, 655, 675, 678, 695, 697, 705, 706, 708, 720, 724, 758, 785, 792], "ζ = 1/4*": [40, 41, 75, 105, 109, 110, 120, 146, 149, 162, 165, 172, 180, 182, 200, 204, 239, 241, 242, 243, 245, 253, 259, 263, 266, 273, 278, 282, 286, 310, 313, 317, 320, 323, 326, 330, 339, 342, 348, 354, 362, 367, 380, 389, 403, 415, 459, 466, 488, 497, 503, 505, 506, 512, 517, 536, 541, 543, 565, 591, 607, 609, 612, 620, 626, 631, 637, 639, 656, 677, 679, 691, 692, 703, 707, 709, 719, 727, 761, 783, 792], "ζ = 1/2": [71, 77, 79, 87, 106, 115, 131, 144, 146, 149, 168, 175, 185, 187, 207, 220, 227, 236, 238, 239, 245, 251, 256, 258, 259, 270, 271, 280, 289, 308, 315, 318, 322, 325, 328, 330, 340, 340, 347, 358, 362, 372, 382, 385, 400, 417, 458, 469, 496, 497, 502, 504, 508, 509, 520, 537, 540, 547, 566, 589, 604, 605, 610, 624, 627, 631, 637, 639, 657, 677, 684, 684, 687, 704, 706, 711, 716, 731, 764, 781, 792]}, "(ζ, ζ, 0)": {"ζ = 0": [0, 0, 0, 114, 114, 117, 126, 149, 151, 163, 166, 168, 168, 172, 198, 198, 239, 240, 243, 246, 246, 259, 263, 270, 277, 279, 280, 285, 289, 311, 313, 318, 318, 319, 320, 330, 340, 341, 345, 357, 358, 361, 380, 390, 406, 414, 460, 464, 480, 497, 503, 503, 511, 512, 514, 535, 538, 542, 566, 592, 607, 613, 614, 618, 622, 629, 639, 640, 655, 675, 678, 695, 697, 705, 706, 708, 720, 724, 758, 785, 792], "ζ = 1/3*": [78, 85, 85, 91, 97, 97, 143, 147, 147, 162, 162, 169, 186, 186, 213, 220, 220, 233, 237, 237, 247, 247, 252, 261, 266, 269, 269, 286, 286, 312, 313, 313, 321, 327, 327, 332, 341, 341, 346, 360, 360, 376, 382, 382, 400, 418, 464, 464, 495, 501, 503, 503, 507, 507, 521, 538, 541, 541, 579, 579, 606, 606, 608, 626, 627, 627, 638, 638, 658, 677, 683, 683, 687, 705, 705, 715, 715, 726, 774, 774, 792], "ζ = 1/2": [71, 77, 79, 87, 106, 115, 131, 144, 146, 149, 168, 175, 185, 187, 207, 220, 227, 236, 238, 239, 245, 251, 256, 258, 259, 270, 271, 280, 289, 308, 315, 318, 322, 325, 328, 330, 340, 340, 347, 358, 362, 372, 382, 385, 400, 417, 458, 469, 496, 497, 502, 504, 508, 509, 520, 537, 540, 547, 566, 589, 604, 605, 610, 624, 627, 631, 637, 639, 657, 677, 684, 684, 687, 704, 706, 711, 716, 731, 764, 781, 792]}, "(0, 0, ζ)": {"ζ = 0": [0, 0, 0, 114, 114, 117, 126, 149, 149, 165, 166, 168, 168, 179, 198, 198, 239, 239, 246, 246, 256, 259, 259, 270, 279, 279, 280, 285, 285, 311, 311, 318, 318, 319, 323, 330, 330, 345, 345, 358, 359, 369, 380, 380, 406, 430, 460, 460, 480, 480, 497, 503, 503, 512, 535, 535, 542, 542, 546, 592, 592, 608, 613, 618, 618, 629, 640, 640, 647, 675, 675, 697, 697, 706, 706, 708, 713, 758, 758, 772, 792], "ζ = 1/4*": [62, 63, 95, 113, 115, 123, 129, 138, 150, 162, 168, 172, 181, 190, 192, 206, 227, 231, 235, 240, 242, 247, 260, 268, 268, 273, 278, 292, 294, 295, 311, 315, 315, 318, 327, 335, 342, 345, 351, 354, 363, 363, 374, 401, 401, 448, 449, 456, 475, 491, 497, 498, 502, 519, 528, 531, 541, 542, 553, 586, 589, 597, 605, 605, 620, 621, 634, 653, 666, 667, 675, 680, 689, 705, 711, 717, 723, 736, 763, 768, 793], "ζ = 1/2": [96, 96, 120, 122, 122, 129, 129, 133, 139, 168, 168, 168, 192, 210, 210, 216, 221, 221, 230, 232, 232, 239, 239, 247, 247, 276, 283, 283, 301, 301, 301, 308, 320, 320, 324, 329, 344, 344, 353, 358, 366, 366, 396, 396, 396, 446, 446, 470, 484, 484, 487, 493, 493, 523, 523, 541, 541, 544, 557, 580, 580, 586, 591, 618, 618, 618, 635, 635, 674, 674, 680, 686, 686, 703, 704, 704, 723, 751, 756, 756, 794]}}, "density_of_states": {"bin_width_cm-1": 40, "percent_of_modes": [0, 1, 6, 5, 6, 7, 9, 8, 8, 5, 2, 3, 7, 5, 4, 7, 4, 7, 3, 3]}, "mean_frequency_cm-1": 407, "mean_frequency_by_element_cm-1": {"Mg": 285, "Sn": 211, "Te": 265, "O": 484}, "debye_temperature_of_the_mean_frequency_K": 782, "widest_gap_cm-1": 7, "branch_groups": [{"branches": 80, "range_cm-1": [0, 785], "kinetic_energy_percent": {"O": 66, "Mg": 11, "Sn": 11, "Te": 11}}, {"branches": 1, "range_cm-1": [792, 794], "kinetic_energy_percent": {"O": 97}}], "zero_point_energy_meV_per_atom": 75.8, "vibrational_free_energy_meV_per_atom": {"50 K": 76, "100 K": 75, "200 K": 68, "298 K": 55, "600 K": -20, "1000 K": -173}, "vibrational_entropy_J_per_K_mol_atoms": {"50 K": 0.7, "100 K": 3.2, "200 K": 9.8, "298 K": 16.1, "600 K": 30.5, "1000 K": 42.5}, "isochoric_heat_capacity_J_per_K_mol_atoms": {"50 K": 1.8, "100 K": 6.0, "200 K": 13.5, "298 K": 17.9, "600 K": 22.7, "1000 K": 24.1}, "isochoric_specific_heat_at_298_K_J_per_g_K": 0.439, "mean_on_site_force_constant_N_per_m": {"Mg": 126, "Sn": 426, "Te": 781, "O": 253}, "rms_displacement_along_one_axis_at_298_K_Å": {"Mg": 0.076, "Sn": 0.058, "Te": 0.054, "O": 0.073}, "rms_displacement_along_one_axis_at_0_K_Å": {"Mg": 0.052, "Sn": 0.03, "Te": 0.028, "O": 0.052}, "rms_displacement_by_axis_at_298_K_Å": {"Mg": {"c": 0.076, "perpendicular to c": 0.076}, "Sn": {"c": 0.062, "perpendicular to c": 0.056}, "Te": {"c": 0.059, "perpendicular to c": 0.051}, "O": {"c": 0.077, "perpendicular to c": 0.072}}}, "ground_state": {"method": "r²SCAN", "program": "dft", "energy_above_hull_meV_per_atom": 0, "magnetic_order": "none"}, "notes_on_the_results": {"notes": ["The optical frequencies at Γ are without the shift of the longitudinal modes, which takes none above the highest.", "The zone's boundary is listed only where a wave doubles the cell. The softest mode there has 43% of its kinetic energy on Sn, 31% on Te and 23% on O, and moves the atoms mostly along c."]}, "run_times": {"this_property": ["r²SCAN single point (27 atoms, 72 k-points): 24 s on 4 vCPUs (AMD EPYC).", "r²SCAN single point, 127 runs: from 12 s (27 atoms, 72 k-points) to 40 s (54 atoms, 36 k-points) on 16 vCPUs (AMD EPYC), summing to 54 min.", "r²SCAN DFPT permittivity and Born charges with their ground state (27 atoms, 36 k-points, further k-points of its own for the field's response): 30 s on 16 vCPUs (AMD EPYC).", "phonopy, phonon spectrum and thermal properties from given force constants (27 atoms): 7 s on 4 vCPUs (AMD EPYC).", "phonopy, phonon density of states from given force constants (27 atoms): 4 s on 4 vCPUs (AMD EPYC).", "phonopy, phonon dispersion from given force constants (27 atoms): 2 s on 4 vCPUs (AMD EPYC).", "Together these used 14 vCPU-hours."]}}